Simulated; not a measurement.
{"formula": "La4Mg7Si6", "space_group": "C2/m", "property": "magnetic ground state among collinear orders", "method": {"name": "r²SCAN", "program": "dft", "known_error": "On metals with no moment on V to Ni or in an f shell in our tests, it told rightly whether a magnet has a net moment or is an antiferromagnet in 4 of 7, gave moments to 7 of 18 that have no magnetic order, and made weak magnets' moments several times too large. Its competing phases and elements may have used any of our builds. Put on one zero, their energies agreed within 0.13 meV per atom in nine of ten, but about one magnetic run in fifty ended in another state."}, "notes": ["The moments are spins alone, and a site's is that within a sphere whose radius is about 0.4 of its atom's shortest bond.", "A label such as La2 counts that element's sites, in the structure's order.", "The polarisation is averaged over about 0.1 eV."], "caution": "Some of these results are doubtful; see the notes after them.", "values": {"magnetic_order": "ferromagnetic", "kind_of_order_is_decided_in_this_method": false, "net_moment_μB_per_formula_unit": 0.74, "magnetisation_T": 0.022, "site_moments_μB": {"La2": 0.09}, "spin_polarisation_at_fermi_level_percent": 25, "list_of_orders": [{"order": "parallel spins", "energy_meV_per_magnetic_atom": 0}, {"order": "no moments", "energy_meV_per_magnetic_atom": 2.0}]}, "structure": {"cell": {"a": 16.803, "b": 4.447, "c": 12.591, "beta": 122.2}, "sites": [["La", "4i", 0.1301, 0, 0.3405], ["La", "4i", 0.2334, 0, 0.1111], ["Mg", "2a", 0, 0, 0], ["Mg", "4i", 0.1885, 0, 0.6565], ["Mg", "4i", 0.4416, 0, 0.1073], ["Mg", "4i", 0.4615, 0, 0.3625], ["Si", "4i", 0.1052, 0, 0.8087], ["Si", "4i", 0.352, 0, 0.4702], ["Si", "4i", 0.3808, 0, 0.8526]], "relaxed_in": "r²SCAN", "starting_structure": "a guess, made by putting other elements into another crystal's structure, and relaxing or resizing it with learned potentials"}, "ground_state": {"method": "r²SCAN", "program": "dft", "energy_above_hull_meV_per_atom": 8}, "notes_on_the_results": {"notes": ["By their coarse meshes of k-points, the list's energies can be several meV off.", "The magnetic order is undecided, since a rougher run with opposed spins, which are slight within the atomic spheres, ended near or below parallel spins and wasn't followed up. The values are for the lowest of the other states. DFT often gives a metal weak moments that the real one lacks, so this one's may not be real.", "No state is clearly lower than this one, of those found from seven collinear starts. The list's distances and energies, per magnetic atom, are from rougher runs with fewer k-points, on the structure relaxed from parallel spins. With the full k-points, and relaxed only where that promised a gain, the best other state lies 4.6 meV per magnetic atom higher. Most of the moment lies outside the spheres of the atoms that count as magnetic, so these energies aren't couplings between those atoms' spins. One rougher run, whose opposed spins are slight within the atomic spheres, ended 2.1 meV per magnetic atom above parallel spins, and isn't counted among the other states. So parallel spins may lead by less or not at all. The atoms that count as magnetic here are half of the La."]}}